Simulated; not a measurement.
{"series": "Thermal ALD on θ-CuAl₂(101) from Cu(P(CH3)3)Cp", "what_changes": "the co-reactant", "about": "These values are gathered from the members' own records, and the series may have further members that aren't given here. A pair of members is compared in the methods that have both. The methods disagree on it if two put it in opposite orders, each by more than any stated margin, and it's otherwise too close to tell if one is within that margin. Signs are counted likewise. A percentage is null where the mean size is within the margin. Agreement between methods doesn't show that they're right.", "quantities": [{"quantity": "the lowest temperature at which the film grows, limited or not, in K", "methods_and_checks": ["Our own mean-field simulations of thermal ALD on one face of the film, every 25 °C from 50 to 650 °C, with rate constants from plane-wave DFT: rev-vdW-DF2's structures and vibrations, and each functional's single points. Doses are 10 Pa of the precursor for 2 s and 100 Pa of each co-reactant for 10 s. optB88-vdW is close kin to rev-vdW-DF2, and RPBE has no dispersion, which can give a molecule a false barrier to landing. The model has only the film's own surface and buries free carbon only where a quantity says so, so it can miss the decomposition that ends a real window. It assumes that by-products never return, so that an uphill cycle can run, that a dose of Si or B limits itself, and that just one layer of a compound film can react in a cycle, and mixes freely. It also assumes that H and a co-reactant's own species don't crowd the precursor's, though in DFT's layers they do. Many windows rest on that, so a note gives rev-vdW-DF2's value with shared crowding where it differs. Each cycle has its own list of steps, whose choice can change a carbon-bearing precursor's growth hundreds of times, and decide whether there is any. A full layer can jam, since a step's products need their whole size in it, which can give a false lack of growth. Growth can be very sensitive to those sizes: making one residue 7% smaller cut one cycle's a hundredfold, and giving fragments that differ only in H their own sizes, in place of one, moved some onsets by over 200 K, in several functionals alike. Growth counts as the film's where it's near its composition, the precursor doesn't go on depositing with its residues, and no one foreign solid stays favoured, with over one atom a nm² of its foreign elements on the face, through all the doses (in unlimited growth, the precursor's) of the last cycle, or of most of the last ones where they swing. One usually is after some dose, so a real film may be impure. Growth doesn't count as self-limited where a longer dose of the precursor, or of a co-reactant with Al or Zn, was found to raise the deposit steeply, to several layers. All four functionals put every checked deposition from a halide, a carbonyl or RuO4 too far uphill, by about half of its enthalpy's mean size, so a lack of growth, or etching, may be false even where they agree. This model missed our pass mark against published processes (70% of each outcome right, and temperatures within 50 K, better than guessing their median and 75% in order). So did an earlier version, whose cases guided its changes. It ran at its own doses, on flat faces, and is fitted to no case, but wasn't built blind to any. Growth counted, self-limited or not, at any temperature that the paper tried, unless one foreign solid stayed favoured. The figures are rev-vdW-DF2's. Its new cases are too few for a pass. Of 6 processes that grew the metal, it grew it in 3, but all of those are just old cases with one more dose. In 6 that grew an oxide or a nitride, it grew no metal, but nothing else either. For 7 precursors, its temperatures of decomposition were a mean 219 K from the published ones (42% of the absolute temperature; +162 K with its sign), or 120 K (23%; +40 K) if their carbon can become graphite, against 85 K for guessing their median. Many of the published ones are only upper bounds, and one is disputed. On the old cases, which are no test of the changes, it grew the metal in 19 of the 24 that did (RPBE in 4, and rev-vdW-DF2 in 2 if every adsorbate crowds every other), and wrongly in 3 of the 11 that didn't. It was off by 78 K (16%; +58 K) in 18 lowest reported temperatures of growth, against 47 K for guessing, and by 267 K (50%; +255 K) in 8 of decomposition, or 126 K (24%; +37 K) with graphite, against 86 K. Temperatures outside 50 to 650 °C count as those ends, and without graphite 9 of the 15 precursors didn't decompose below 650 °C. Most of the processes that grew the metal burn the ligands of Ru, Rh or Ir, and none confirms the model's growth from a chloride, or of a silicide or an aluminide. The model also missed our pass mark on published processes for Co, Cu, Ni, Pt, W and four nitrides, with no silicide or aluminide among them. They were listed beforehand, but the model was then changed after runs on closely related cycles, and a few weren't calculated. In rev-vdW-DF2 it grew the metal in 13 of 15 that did (7 if every adsorbate crowds every other, and 4 in RPBE), though two of those were only a Cu precursor's own decomposition. The count stayed at 13 until more of nitrogen's steps were added, which made it 14, but that came after these results had been seen, so the gain is no test. It grew the metal in just 2 of 12 more that had been set aside as poorer tests. It grew a conducting nitride in 2 of 10 that did, and only from 450 °C. Of 28 that gave an oxide, another nitride or nothing, it wrongly grew the conductor in 11 (4 with that crowding), and nothing in 14. With O₂ or O₃ as the only co-reactant, all 12 processes of Co, Cu, Ni and W really gave oxides, but it gave the metal in 7. It was off by a mean 122 K (23% of the absolute temperature; +89 K with its sign) in 11 lowest reported temperatures of growth, most of all on the nitrides, against 79 K for guessing their median. In 11 temperatures of decomposition, many only bounds and none on Cu or Ni, it was off by 264 K (51%; +264 K), or 135 K (26%; +84 K) with graphite, against 66 K. Those figures count as 650 °C the 2 that didn't grow below that, and the 7 that didn't decompose (1 with graphite)."], "members": [{"member": "Al(C2H5)3", "note": "None up to 923 K in rev-vdW-DF2, r²SCAN+rVV10 and optB88-vdW. The cycles already deposit from 548 K in optB88-vdW (solid C), and only the favouring of that solid keeps this from counting. How much of it would form wasn't calculated. As the precursor lands, a ligand already lets go of much of its hold on the metal, so its binding includes that, and its first barriers aren't those of the whole molecule. Whether a search finds such a form is partly chance, and can make similar precursors' binding differ by over 2 eV. The precursor's carbon has no sink in the model's main runs, so any that stays shuts the face, and limits the growth by assumption. A lack of deposition by the precursor alone, or a window's upper end, is therefore no sign that it's stable. In the other limit, if its carbon can also become graphite with no barrier, which may be too easy, the precursor alone first goes on depositing at 350 °C in rev-vdW-DF2. Only bare C atoms and chains become graphite, so any other fragments can jam the face, and delay that by over 100 K. In rev-vdW-DF2 at 200 to 400 °C a dose converts or removes nearly all of the main solid in the one layer within reach, so with a deeper reach it might go on. Near or below the simulated amounts of Cu* and C*, DFT's layers rebuild the face or react, so their saturation is unsure, and a real face may go on reacting.", "RPBE": 823.0}, {"member": "Al(CH3)2Cl and then H2", "note": "None up to 923 K in rev-vdW-DF2, r²SCAN+rVV10 and optB88-vdW. The cycles already deposit from 623 K in rev-vdW-DF2 (solid C) and 673 K in r²SCAN+rVV10 (solid C), and only the favouring of that solid keeps this from counting. How much of it would form wasn't calculated. As the precursor lands, a ligand already lets go of much of its hold on the metal, so its binding includes that, and its first barriers aren't those of the whole molecule. Whether a search finds such a form is partly chance, and can make similar precursors' binding differ by over 2 eV. The precursor's carbon has no sink in the model's main runs, so any that stays shuts the face, and limits the growth by assumption. A lack of deposition by the precursor alone, or a window's upper end, is therefore no sign that it's stable. In the other limit, if its carbon can also become graphite with no barrier, which may be too easy, the precursor alone first goes on depositing at 350 °C in rev-vdW-DF2. Only bare C atoms and chains become graphite, so any other fragments can jam the face, and delay that by over 100 K. Growth counts as self-limited at 400 to 650 °C in rev-vdW-DF2, though it's unlimited at a lower temperature. Only thresholds tell the two apart, so it may still rise in step with the dose. At 50 °C in rev-vdW-DF2; 375 °C in r²SCAN+rVV10; 350 °C in optB88-vdW; 125 and 275 °C in RPBE the cycles don't settle, but swing, and their mean is given. Such swings need the model's uniform layer, and may not be real. In rev-vdW-DF2 at 200 and 275 to 400 °C a dose converts or removes nearly all of the main solid in the one layer within reach, so with a deeper reach it might go on. Near or below the simulated amounts of Cu* and Cl*, DFT's layers rebuild the face or react, so their saturation is unsure, and a real face may go on reacting.", "RPBE": 673.0}, {"member": "Al(CH3)3", "note": "None up to 923 K in rev-vdW-DF2, r²SCAN+rVV10 and optB88-vdW. With shared crowding, 748 K. The cycles already deposit from 573 K in rev-vdW-DF2 (solid C), 523 K in r²SCAN+rVV10 (solid C) and 623 K in optB88-vdW (solid C), and only the favouring of that solid keeps this from counting. How much of it would form wasn't calculated. As the precursor lands, a ligand already lets go of much of its hold on the metal, so its binding includes that, and its first barriers aren't those of the whole molecule. Whether a search finds such a form is partly chance, and can make similar precursors' binding differ by over 2 eV. The precursor's carbon has no sink in the model's main runs, so any that stays shuts the face, and limits the growth by assumption. A lack of deposition by the precursor alone, or a window's upper end, is therefore no sign that it's stable. In the other limit, if its carbon can also become graphite with no barrier, which may be too easy, the precursor alone first goes on depositing at 350 °C in rev-vdW-DF2. Only bare C atoms and chains become graphite, so any other fragments can jam the face, and delay that by over 100 K. In rev-vdW-DF2 at 200 to 400 °C a dose converts or removes nearly all of the main solid in the one layer within reach, so with a deeper reach it might go on. Near or below the simulated amounts of Cu*, DFT's layers rebuild the face or react, so their saturation is unsure, and a real face may go on reacting.", "RPBE": 673.0}, {"member": "Al(CH3)3 and then H2", "note": "None up to 923 K in rev-vdW-DF2 and r²SCAN+rVV10. The cycles already deposit from 798 K in rev-vdW-DF2 (solid C) and 523 K in r²SCAN+rVV10 (solid C), and only the favouring of that solid keeps this from counting. How much of it would form wasn't calculated. As the precursor lands, a ligand already lets go of much of its hold on the metal, so its binding includes that, and its first barriers aren't those of the whole molecule. Whether a search finds such a form is partly chance, and can make similar precursors' binding differ by over 2 eV. The precursor's carbon has no sink in the model's main runs, so any that stays shuts the face, and limits the growth by assumption. A lack of deposition by the precursor alone, or a window's upper end, is therefore no sign that it's stable. In the other limit, if its carbon can also become graphite with no barrier, which may be too easy, the precursor alone first goes on depositing at 350 °C in rev-vdW-DF2. Only bare C atoms and chains become graphite, so any other fragments can jam the face, and delay that by over 100 K. Growth counts as self-limited at 625 to 650 °C in optB88-vdW, though it's unlimited at a lower temperature. Only thresholds tell the two apart, so it may still rise in step with the dose. At 475 °C in optB88-vdW the cycles don't settle, but swing, and their mean is given. Such swings need the model's uniform layer, and may not be real. In rev-vdW-DF2 at 200 to 400 °C a dose converts or removes nearly all of the main solid in the one layer within reach, so with a deeper reach it might go on. Near or below the simulated amounts of Cu*, DFT's layers rebuild the face or react, so their saturation is unsure, and a real face may go on reacting.", "optB88-vdW": 748.0, "RPBE": 673.0}, {"member": "Al(CH3CH(CH2)CH3)3", "note": "None up to 923 K in r²SCAN+rVV10 and RPBE. With shared crowding, none. The cycles already deposit from 423 K in r²SCAN+rVV10 (solid C), and only the favouring of that solid keeps this from counting. How much of it would form wasn't calculated. As the precursor lands, a ligand already lets go of much of its hold on the metal, so its binding includes that, and its first barriers aren't those of the whole molecule. Whether a search finds such a form is partly chance, and can make similar precursors' binding differ by over 2 eV. The precursor's carbon has no sink in the model's main runs, so any that stays shuts the face, and limits the growth by assumption. A lack of deposition by the precursor alone, or a window's upper end, is therefore no sign that it's stable. In the other limit, if its carbon can also become graphite with no barrier, which may be too easy, the precursor alone first goes on depositing at 350 °C in rev-vdW-DF2. Only bare C atoms and chains become graphite, so any other fragments can jam the face, and delay that by over 100 K. In rev-vdW-DF2 at 100 to 400 °C a dose converts or removes nearly all of the main solid in the one layer within reach, so with a deeper reach it might go on. Near or below the simulated amounts of Cu* and CH3CH(CH2)CH3*, DFT's layers rebuild the face or react, so their saturation is unsure, and a real face may go on reacting.", "rev-vdW-DF2": 398.0, "optB88-vdW": 423.0}, {"member": "Al(N(CH3)2)3 and then H2", "note": "None up to 923 K in rev-vdW-DF2, r²SCAN+rVV10 and optB88-vdW. As the precursor lands, a ligand already lets go of much of its hold on the metal, so its binding includes that, and its first barriers aren't those of the whole molecule. Whether a search finds such a form is partly chance, and can make similar precursors' binding differ by over 2 eV. The precursor's carbon has no sink in the model's main runs, so any that stays shuts the face, and limits the growth by assumption. A lack of deposition by the precursor alone, or a window's upper end, is therefore no sign that it's stable. In the other limit, if its carbon can also become graphite with no barrier, which may be too easy, the precursor alone first goes on depositing at 350 °C in rev-vdW-DF2. Only bare C atoms and chains become graphite, so any other fragments can jam the face, and delay that by over 100 K. In rev-vdW-DF2 at 350 to 400 °C a dose converts or removes nearly all of the main solid in the one layer within reach, so with a deeper reach it might go on. Near or below the simulated amounts of Cu* and N(CH3)2*, DFT's layers rebuild the face or react, so their saturation is unsure, and a real face may go on reacting.", "RPBE": 723.0}, {"member": "AlCl3 and then H2", "note": "None up to 923 K in rev-vdW-DF2, r²SCAN+rVV10, optB88-vdW and RPBE. As the precursor lands, a ligand already lets go of much of its hold on the metal, so its binding includes that, and its first barriers aren't those of the whole molecule. Whether a search finds such a form is partly chance, and can make similar precursors' binding differ by over 2 eV. The precursor's carbon has no sink in the model's main runs, so any that stays shuts the face, and limits the growth by assumption. A lack of deposition by the precursor alone, or a window's upper end, is therefore no sign that it's stable. In the other limit, if its carbon can also become graphite with no barrier, which may be too easy, the precursor alone first goes on depositing at 350 °C in rev-vdW-DF2. Only bare C atoms and chains become graphite, so any other fragments can jam the face, and delay that by over 100 K. At 125 and 250 °C in RPBE the cycles don't settle, but swing, and their mean is given. Such swings need the model's uniform layer, and may not be real. Near or below the simulated amounts of Cu* and Cl*, DFT's layers rebuild the face or react, so their saturation is unsure, and a real face may go on reacting."}, {"member": "AlH(CH3)2", "note": "None up to 923 K in r²SCAN+rVV10, optB88-vdW and RPBE. Perhaps lower in rev-vdW-DF2. With shared crowding, 348 K. The cycles already deposit from 373 K in optB88-vdW (solid C) and 398 K in RPBE (solid C), and only the favouring of that solid keeps this from counting. How much of it would form wasn't calculated. At 50 °C rev-vdW-DF2 favours solid C after Cu(P(CH3)3)Cp, by 0.19 eV an atom; and Al4C3 after AlH(CH3)2, by 0.10 eV an atom. The model keeps such atoms on top, for another dose to remove, so a real film may be less pure, or that solid. As the precursor lands, a ligand already lets go of much of its hold on the metal, so its binding includes that, and its first barriers aren't those of the whole molecule. Whether a search finds such a form is partly chance, and can make similar precursors' binding differ by over 2 eV. The precursor's carbon has no sink in the model's main runs, so any that stays shuts the face, and limits the growth by assumption. A lack of deposition by the precursor alone, or a window's upper end, is therefore no sign that it's stable. In the other limit, if its carbon can also become graphite with no barrier, which may be too easy, the precursor alone first goes on depositing at 350 °C in rev-vdW-DF2. Only bare C atoms and chains become graphite, so any other fragments can jam the face, and delay that by over 100 K. In rev-vdW-DF2 at 50 °C more of the metal goes into CuAl than into CuAl2. It counts as the film because the whole deposit is within 9 at.% of its composition. Growth counts as self-limited at 75 °C in optB88-vdW, though it's unlimited at a lower temperature. Only thresholds tell the two apart, so it may still rise in step with the dose. In rev-vdW-DF2 at 50 to 400 °C a dose converts or removes nearly all of the main solid in the one layer within reach, so with a deeper reach it might go on. Near or below the simulated amounts of Cu*, DFT's layers rebuild the face or react, so their saturation is unsure, and a real face may go on reacting.", "rev-vdW-DF2": 323.0}, {"member": "AlH3(N(CH3)3)", "note": "None up to 923 K in rev-vdW-DF2 and r²SCAN+rVV10. As the precursor lands, a ligand already lets go of much of its hold on the metal, so its binding includes that, and its first barriers aren't those of the whole molecule. Whether a search finds such a form is partly chance, and can make similar precursors' binding differ by over 2 eV. The precursor's carbon has no sink in the model's main runs, so any that stays shuts the face, and limits the growth by assumption. A lack of deposition by the precursor alone, or a window's upper end, is therefore no sign that it's stable. In the other limit, if its carbon can also become graphite with no barrier, which may be too easy, the precursor alone first goes on depositing at 350 °C in rev-vdW-DF2. Only bare C atoms and chains become graphite, so any other fragments can jam the face, and delay that by over 100 K. In rev-vdW-DF2 at 50 to 400 °C a dose converts or removes nearly all of the main solid in the one layer within reach, so with a deeper reach it might go on. Near or below the simulated amounts of Cu*, DFT's layers rebuild the face or react, so their saturation is unsure, and a real face may go on reacting.", "optB88-vdW": 348.0, "RPBE": 348.0}, {"member": "AlI3 and then H2", "note": "None up to 923 K in rev-vdW-DF2, r²SCAN+rVV10, optB88-vdW and RPBE. As the precursor lands, a ligand already lets go of much of its hold on the metal, so its binding includes that, and its first barriers aren't those of the whole molecule. Whether a search finds such a form is partly chance, and can make similar precursors' binding differ by over 2 eV. The precursor's carbon has no sink in the model's main runs, so any that stays shuts the face, and limits the growth by assumption. A lack of deposition by the precursor alone, or a window's upper end, is therefore no sign that it's stable. In the other limit, if its carbon can also become graphite with no barrier, which may be too easy, the precursor alone first goes on depositing at 350 °C in rev-vdW-DF2. Only bare C atoms and chains become graphite, so any other fragments can jam the face, and delay that by over 100 K. At 50 to 100 °C in rev-vdW-DF2; 50 to 75 and 125 °C in optB88-vdW the cycles don't settle, but swing, and their mean is given. Such swings need the model's uniform layer, and may not be real. Up to 400 °C the film is etched as CuI in only some functionals (375 to 400 °C in RPBE), so that may be their error. At 375 °C that gas's vapour pressure is about 1e-5 Pa in rev-vdW-DF2, 1e-8 Pa in r²SCAN+rVV10, 1e-5 Pa in optB88-vdW and 1e2 Pa in RPBE. Near or below the simulated amounts of Cu* and I*, DFT's layers rebuild the face or react, so their saturation is unsure, and a real face may go on reacting."}], "agreement": {"margin": 25.0, "all methods but RPBE": {"on_each_member's_sign": {"agree": 1, "disagree": 0}, "on_each_pair's_order": {"agree": 0, "disagree": 0}}, "all methods": {"on_each_member's_sign": {"agree": 3, "disagree": 0}, "on_each_pair's_order": {"agree": 1, "disagree": 0}}, "RPBE against optB88-vdW": {"on_each_member's_sign": {"agree": 2, "disagree": 0}, "on_each_pair's_order": {"agree": 1, "disagree": 0}, "mean_difference": -37.5, "mean_absolute_difference_as_percent_of_the_mean_size": 6.8, "mean_absolute_difference_in_changes_between_members_as_percent_of_their_mean_size": 18.8}}}, {"quantity": "the width of the film's window of self-limited growth up to 400 °C, in K (25 for each temperature in it)", "methods_and_checks": ["Our own mean-field simulations of thermal ALD on one face of the film, every 25 °C from 50 to 650 °C, with rate constants from plane-wave DFT: rev-vdW-DF2's structures and vibrations, and each functional's single points. Doses are 10 Pa of the precursor for 2 s and 100 Pa of each co-reactant for 10 s. optB88-vdW is close kin to rev-vdW-DF2, and RPBE has no dispersion, which can give a molecule a false barrier to landing. The model has only the film's own surface and buries free carbon only where a quantity says so, so it can miss the decomposition that ends a real window. It assumes that by-products never return, so that an uphill cycle can run, that a dose of Si or B limits itself, and that just one layer of a compound film can react in a cycle, and mixes freely. It also assumes that H and a co-reactant's own species don't crowd the precursor's, though in DFT's layers they do. Many windows rest on that, so a note gives rev-vdW-DF2's value with shared crowding where it differs. Each cycle has its own list of steps, whose choice can change a carbon-bearing precursor's growth hundreds of times, and decide whether there is any. A full layer can jam, since a step's products need their whole size in it, which can give a false lack of growth. Growth can be very sensitive to those sizes: making one residue 7% smaller cut one cycle's a hundredfold, and giving fragments that differ only in H their own sizes, in place of one, moved some onsets by over 200 K, in several functionals alike. Growth counts as the film's where it's near its composition, the precursor doesn't go on depositing with its residues, and no one foreign solid stays favoured, with over one atom a nm² of its foreign elements on the face, through all the doses (in unlimited growth, the precursor's) of the last cycle, or of most of the last ones where they swing. One usually is after some dose, so a real film may be impure. Growth doesn't count as self-limited where a longer dose of the precursor, or of a co-reactant with Al or Zn, was found to raise the deposit steeply, to several layers. All four functionals put every checked deposition from a halide, a carbonyl or RuO4 too far uphill, by about half of its enthalpy's mean size, so a lack of growth, or etching, may be false even where they agree. This model missed our pass mark against published processes (70% of each outcome right, and temperatures within 50 K, better than guessing their median and 75% in order). So did an earlier version, whose cases guided its changes. It ran at its own doses, on flat faces, and is fitted to no case, but wasn't built blind to any. Growth counted, self-limited or not, at any temperature that the paper tried, unless one foreign solid stayed favoured. The figures are rev-vdW-DF2's. Its new cases are too few for a pass. Of 6 processes that grew the metal, it grew it in 3, but all of those are just old cases with one more dose. In 6 that grew an oxide or a nitride, it grew no metal, but nothing else either. For 7 precursors, its temperatures of decomposition were a mean 219 K from the published ones (42% of the absolute temperature; +162 K with its sign), or 120 K (23%; +40 K) if their carbon can become graphite, against 85 K for guessing their median. Many of the published ones are only upper bounds, and one is disputed. On the old cases, which are no test of the changes, it grew the metal in 19 of the 24 that did (RPBE in 4, and rev-vdW-DF2 in 2 if every adsorbate crowds every other), and wrongly in 3 of the 11 that didn't. It was off by 78 K (16%; +58 K) in 18 lowest reported temperatures of growth, against 47 K for guessing, and by 267 K (50%; +255 K) in 8 of decomposition, or 126 K (24%; +37 K) with graphite, against 86 K. Temperatures outside 50 to 650 °C count as those ends, and without graphite 9 of the 15 precursors didn't decompose below 650 °C. Most of the processes that grew the metal burn the ligands of Ru, Rh or Ir, and none confirms the model's growth from a chloride, or of a silicide or an aluminide. The model also missed our pass mark on published processes for Co, Cu, Ni, Pt, W and four nitrides, with no silicide or aluminide among them. They were listed beforehand, but the model was then changed after runs on closely related cycles, and a few weren't calculated. In rev-vdW-DF2 it grew the metal in 13 of 15 that did (7 if every adsorbate crowds every other, and 4 in RPBE), though two of those were only a Cu precursor's own decomposition. The count stayed at 13 until more of nitrogen's steps were added, which made it 14, but that came after these results had been seen, so the gain is no test. It grew the metal in just 2 of 12 more that had been set aside as poorer tests. It grew a conducting nitride in 2 of 10 that did, and only from 450 °C. Of 28 that gave an oxide, another nitride or nothing, it wrongly grew the conductor in 11 (4 with that crowding), and nothing in 14. With O₂ or O₃ as the only co-reactant, all 12 processes of Co, Cu, Ni and W really gave oxides, but it gave the metal in 7. It was off by a mean 122 K (23% of the absolute temperature; +89 K with its sign) in 11 lowest reported temperatures of growth, most of all on the nitrides, against 79 K for guessing their median. In 11 temperatures of decomposition, many only bounds and none on Cu or Ni, it was off by 264 K (51%; +264 K), or 135 K (26%; +84 K) with graphite, against 66 K. Those figures count as 650 °C the 2 that didn't grow below that, and the 7 that didn't decompose (1 with graphite)."], "members": [{"member": "Al(C2H5)3", "note": "As the precursor lands, a ligand already lets go of much of its hold on the metal, so its binding includes that, and its first barriers aren't those of the whole molecule. Whether a search finds such a form is partly chance, and can make similar precursors' binding differ by over 2 eV. The precursor's carbon has no sink in the model's main runs, so any that stays shuts the face, and limits the growth by assumption. A lack of deposition by the precursor alone, or a window's upper end, is therefore no sign that it's stable. In the other limit, if its carbon can also become graphite with no barrier, which may be too easy, the precursor alone first goes on depositing at 350 °C in rev-vdW-DF2. Only bare C atoms and chains become graphite, so any other fragments can jam the face, and delay that by over 100 K. In rev-vdW-DF2 at 200 to 400 °C a dose converts or removes nearly all of the main solid in the one layer within reach, so with a deeper reach it might go on. Near or below the simulated amounts of Cu* and C*, DFT's layers rebuild the face or react, so their saturation is unsure, and a real face may go on reacting.", "rev-vdW-DF2": 0.0, "r²SCAN+rVV10": 0.0, "optB88-vdW": 0.0, "RPBE": 0.0}, {"member": "Al(CH3)2Cl and then H2", "note": "As the precursor lands, a ligand already lets go of much of its hold on the metal, so its binding includes that, and its first barriers aren't those of the whole molecule. Whether a search finds such a form is partly chance, and can make similar precursors' binding differ by over 2 eV. The precursor's carbon has no sink in the model's main runs, so any that stays shuts the face, and limits the growth by assumption. A lack of deposition by the precursor alone, or a window's upper end, is therefore no sign that it's stable. In the other limit, if its carbon can also become graphite with no barrier, which may be too easy, the precursor alone first goes on depositing at 350 °C in rev-vdW-DF2. Only bare C atoms and chains become graphite, so any other fragments can jam the face, and delay that by over 100 K. Growth counts as self-limited at 400 to 650 °C in rev-vdW-DF2, though it's unlimited at a lower temperature. Only thresholds tell the two apart, so it may still rise in step with the dose. At 50 °C in rev-vdW-DF2; 375 °C in r²SCAN+rVV10; 350 °C in optB88-vdW; 125 and 275 °C in RPBE the cycles don't settle, but swing, and their mean is given. Such swings need the model's uniform layer, and may not be real. In rev-vdW-DF2 at 200 and 275 to 400 °C a dose converts or removes nearly all of the main solid in the one layer within reach, so with a deeper reach it might go on. Near or below the simulated amounts of Cu* and Cl*, DFT's layers rebuild the face or react, so their saturation is unsure, and a real face may go on reacting.", "rev-vdW-DF2": 0.0, "r²SCAN+rVV10": 0.0, "optB88-vdW": 0.0, "RPBE": 0.0}, {"member": "Al(CH3)3", "note": "As the precursor lands, a ligand already lets go of much of its hold on the metal, so its binding includes that, and its first barriers aren't those of the whole molecule. Whether a search finds such a form is partly chance, and can make similar precursors' binding differ by over 2 eV. The precursor's carbon has no sink in the model's main runs, so any that stays shuts the face, and limits the growth by assumption. A lack of deposition by the precursor alone, or a window's upper end, is therefore no sign that it's stable. In the other limit, if its carbon can also become graphite with no barrier, which may be too easy, the precursor alone first goes on depositing at 350 °C in rev-vdW-DF2. Only bare C atoms and chains become graphite, so any other fragments can jam the face, and delay that by over 100 K. In rev-vdW-DF2 at 200 to 400 °C a dose converts or removes nearly all of the main solid in the one layer within reach, so with a deeper reach it might go on. Near or below the simulated amounts of Cu*, DFT's layers rebuild the face or react, so their saturation is unsure, and a real face may go on reacting.", "rev-vdW-DF2": 0.0, "r²SCAN+rVV10": 0.0, "optB88-vdW": 0.0, "RPBE": 0.0}, {"member": "Al(CH3)3 and then H2", "note": "As the precursor lands, a ligand already lets go of much of its hold on the metal, so its binding includes that, and its first barriers aren't those of the whole molecule. Whether a search finds such a form is partly chance, and can make similar precursors' binding differ by over 2 eV. The precursor's carbon has no sink in the model's main runs, so any that stays shuts the face, and limits the growth by assumption. A lack of deposition by the precursor alone, or a window's upper end, is therefore no sign that it's stable. In the other limit, if its carbon can also become graphite with no barrier, which may be too easy, the precursor alone first goes on depositing at 350 °C in rev-vdW-DF2. Only bare C atoms and chains become graphite, so any other fragments can jam the face, and delay that by over 100 K. Growth counts as self-limited at 625 to 650 °C in optB88-vdW, though it's unlimited at a lower temperature. Only thresholds tell the two apart, so it may still rise in step with the dose. At 475 °C in optB88-vdW the cycles don't settle, but swing, and their mean is given. Such swings need the model's uniform layer, and may not be real. In rev-vdW-DF2 at 200 to 400 °C a dose converts or removes nearly all of the main solid in the one layer within reach, so with a deeper reach it might go on. Near or below the simulated amounts of Cu*, DFT's layers rebuild the face or react, so their saturation is unsure, and a real face may go on reacting.", "rev-vdW-DF2": 0.0, "r²SCAN+rVV10": 0.0, "optB88-vdW": 0.0, "RPBE": 0.0}, {"member": "Al(CH3CH(CH2)CH3)3", "note": "As the precursor lands, a ligand already lets go of much of its hold on the metal, so its binding includes that, and its first barriers aren't those of the whole molecule. Whether a search finds such a form is partly chance, and can make similar precursors' binding differ by over 2 eV. The precursor's carbon has no sink in the model's main runs, so any that stays shuts the face, and limits the growth by assumption. A lack of deposition by the precursor alone, or a window's upper end, is therefore no sign that it's stable. In the other limit, if its carbon can also become graphite with no barrier, which may be too easy, the precursor alone first goes on depositing at 350 °C in rev-vdW-DF2. Only bare C atoms and chains become graphite, so any other fragments can jam the face, and delay that by over 100 K. In rev-vdW-DF2 at 100 to 400 °C a dose converts or removes nearly all of the main solid in the one layer within reach, so with a deeper reach it might go on. Near or below the simulated amounts of Cu* and CH3CH(CH2)CH3*, DFT's layers rebuild the face or react, so their saturation is unsure, and a real face may go on reacting.", "rev-vdW-DF2": 0.0, "r²SCAN+rVV10": 0.0, "optB88-vdW": 0.0, "RPBE": 0.0}, {"member": "Al(N(CH3)2)3 and then H2", "note": "As the precursor lands, a ligand already lets go of much of its hold on the metal, so its binding includes that, and its first barriers aren't those of the whole molecule. Whether a search finds such a form is partly chance, and can make similar precursors' binding differ by over 2 eV. The precursor's carbon has no sink in the model's main runs, so any that stays shuts the face, and limits the growth by assumption. A lack of deposition by the precursor alone, or a window's upper end, is therefore no sign that it's stable. In the other limit, if its carbon can also become graphite with no barrier, which may be too easy, the precursor alone first goes on depositing at 350 °C in rev-vdW-DF2. Only bare C atoms and chains become graphite, so any other fragments can jam the face, and delay that by over 100 K. In rev-vdW-DF2 at 350 to 400 °C a dose converts or removes nearly all of the main solid in the one layer within reach, so with a deeper reach it might go on. Near or below the simulated amounts of Cu* and N(CH3)2*, DFT's layers rebuild the face or react, so their saturation is unsure, and a real face may go on reacting.", "rev-vdW-DF2": 0.0, "r²SCAN+rVV10": 0.0, "optB88-vdW": 0.0, "RPBE": 0.0}, {"member": "AlCl3 and then H2", "note": "As the precursor lands, a ligand already lets go of much of its hold on the metal, so its binding includes that, and its first barriers aren't those of the whole molecule. Whether a search finds such a form is partly chance, and can make similar precursors' binding differ by over 2 eV. The precursor's carbon has no sink in the model's main runs, so any that stays shuts the face, and limits the growth by assumption. A lack of deposition by the precursor alone, or a window's upper end, is therefore no sign that it's stable. In the other limit, if its carbon can also become graphite with no barrier, which may be too easy, the precursor alone first goes on depositing at 350 °C in rev-vdW-DF2. Only bare C atoms and chains become graphite, so any other fragments can jam the face, and delay that by over 100 K. At 125 and 250 °C in RPBE the cycles don't settle, but swing, and their mean is given. Such swings need the model's uniform layer, and may not be real. Near or below the simulated amounts of Cu* and Cl*, DFT's layers rebuild the face or react, so their saturation is unsure, and a real face may go on reacting.", "rev-vdW-DF2": 0.0, "r²SCAN+rVV10": 0.0, "optB88-vdW": 0.0, "RPBE": 0.0}, {"member": "AlH(CH3)2", "note": "As the precursor lands, a ligand already lets go of much of its hold on the metal, so its binding includes that, and its first barriers aren't those of the whole molecule. Whether a search finds such a form is partly chance, and can make similar precursors' binding differ by over 2 eV. The precursor's carbon has no sink in the model's main runs, so any that stays shuts the face, and limits the growth by assumption. A lack of deposition by the precursor alone, or a window's upper end, is therefore no sign that it's stable. In the other limit, if its carbon can also become graphite with no barrier, which may be too easy, the precursor alone first goes on depositing at 350 °C in rev-vdW-DF2. Only bare C atoms and chains become graphite, so any other fragments can jam the face, and delay that by over 100 K. In rev-vdW-DF2 at 50 °C more of the metal goes into CuAl than into CuAl2. It counts as the film because the whole deposit is within 9 at.% of its composition. Growth counts as self-limited at 75 °C in optB88-vdW, though it's unlimited at a lower temperature. Only thresholds tell the two apart, so it may still rise in step with the dose. In rev-vdW-DF2 at 50 to 400 °C a dose converts or removes nearly all of the main solid in the one layer within reach, so with a deeper reach it might go on. Near or below the simulated amounts of Cu*, DFT's layers rebuild the face or react, so their saturation is unsure, and a real face may go on reacting.", "rev-vdW-DF2": 0.0, "r²SCAN+rVV10": 0.0, "optB88-vdW": 0.0, "RPBE": 0.0}, {"member": "AlH3(N(CH3)3)", "note": "As the precursor lands, a ligand already lets go of much of its hold on the metal, so its binding includes that, and its first barriers aren't those of the whole molecule. Whether a search finds such a form is partly chance, and can make similar precursors' binding differ by over 2 eV. The precursor's carbon has no sink in the model's main runs, so any that stays shuts the face, and limits the growth by assumption. A lack of deposition by the precursor alone, or a window's upper end, is therefore no sign that it's stable. In the other limit, if its carbon can also become graphite with no barrier, which may be too easy, the precursor alone first goes on depositing at 350 °C in rev-vdW-DF2. Only bare C atoms and chains become graphite, so any other fragments can jam the face, and delay that by over 100 K. In rev-vdW-DF2 at 50 to 400 °C a dose converts or removes nearly all of the main solid in the one layer within reach, so with a deeper reach it might go on. Near or below the simulated amounts of Cu*, DFT's layers rebuild the face or react, so their saturation is unsure, and a real face may go on reacting.", "rev-vdW-DF2": 0.0, "r²SCAN+rVV10": 0.0, "optB88-vdW": 0.0, "RPBE": 0.0}, {"member": "AlI3 and then H2", "note": "As the precursor lands, a ligand already lets go of much of its hold on the metal, so its binding includes that, and its first barriers aren't those of the whole molecule. Whether a search finds such a form is partly chance, and can make similar precursors' binding differ by over 2 eV. The precursor's carbon has no sink in the model's main runs, so any that stays shuts the face, and limits the growth by assumption. A lack of deposition by the precursor alone, or a window's upper end, is therefore no sign that it's stable. In the other limit, if its carbon can also become graphite with no barrier, which may be too easy, the precursor alone first goes on depositing at 350 °C in rev-vdW-DF2. Only bare C atoms and chains become graphite, so any other fragments can jam the face, and delay that by over 100 K. At 50 to 100 °C in rev-vdW-DF2; 50 to 75 and 125 °C in optB88-vdW the cycles don't settle, but swing, and their mean is given. Such swings need the model's uniform layer, and may not be real. Up to 400 °C the film is etched as CuI in only some functionals (375 to 400 °C in RPBE), so that may be their error. At 375 °C that gas's vapour pressure is about 1e-5 Pa in rev-vdW-DF2, 1e-8 Pa in r²SCAN+rVV10, 1e-5 Pa in optB88-vdW and 1e2 Pa in RPBE. Near or below the simulated amounts of Cu* and I*, DFT's layers rebuild the face or react, so their saturation is unsure, and a real face may go on reacting.", "rev-vdW-DF2": 0.0, "r²SCAN+rVV10": 0.0, "optB88-vdW": 0.0, "RPBE": 0.0}], "agreement": {"margin": 25.0, "all methods but RPBE": {"on_each_member's_sign": {"agree": 0, "disagree": 0, "too_close_to_tell": 10}, "on_each_pair's_order": {"agree": 0, "disagree": 0, "too_close_to_tell": 45}}, "all methods": {"on_each_member's_sign": {"agree": 0, "disagree": 0, "too_close_to_tell": 10}, "on_each_pair's_order": {"agree": 0, "disagree": 0, "too_close_to_tell": 45}}, "r²SCAN+rVV10 against rev-vdW-DF2": {"on_each_member's_sign": {"agree": 0, "disagree": 0, "too_close_to_tell": 10}, "on_each_pair's_order": {"agree": 0, "disagree": 0, "too_close_to_tell": 45}, "mean_difference": 0.0, "mean_absolute_difference_as_percent_of_the_mean_size": null, "mean_absolute_difference_in_changes_between_members_as_percent_of_their_mean_size": null}, "optB88-vdW against rev-vdW-DF2": {"on_each_member's_sign": {"agree": 0, "disagree": 0, "too_close_to_tell": 10}, "on_each_pair's_order": {"agree": 0, "disagree": 0, "too_close_to_tell": 45}, "mean_difference": 0.0, "mean_absolute_difference_as_percent_of_the_mean_size": null, "mean_absolute_difference_in_changes_between_members_as_percent_of_their_mean_size": null}, "RPBE against rev-vdW-DF2": {"on_each_member's_sign": {"agree": 0, "disagree": 0, "too_close_to_tell": 10}, "on_each_pair's_order": {"agree": 0, "disagree": 0, "too_close_to_tell": 45}, "mean_difference": 0.0, "mean_absolute_difference_as_percent_of_the_mean_size": null, "mean_absolute_difference_in_changes_between_members_as_percent_of_their_mean_size": null}}}]}